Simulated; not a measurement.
{"formula": "Rb6AlAs3", "space_group": "P2_1/m", "property": "band gap", "method": {"name": "HSE06, without phonons or spin–orbit coupling, but for the values that name the coupling", "program": "dft", "known_error": "In our tests on 27 semiconductors to which it gave under 1 eV, HSE06 missed the measured gap by 0.2 eV on average."}, "notes": ["Coordinates of k are in the reciprocal axes of the conventional cell."], "values": {"band_gap_eV": 0.92, "gap_type": "indirect", "valence_top_at": "zone-boundary point k = (0.5, 0, 0)", "conduction_bottom_at": "Γ", "least_direct_gap_eV": 1.05, "least_direct_gap_at": "Γ", "band_gap_with_spin_orbit_eV": 0.91}, "structure": {"cell": {"a": 9.967, "b": 5.947, "c": 11.619, "beta": 100.82}, "sites": [["Rb", "2e", 0.0394, 0.25, 0.0739], ["Rb", "2e", 0.0542, 0.25, 0.4555], ["Rb", "2e", 0.3667, 0.25, 0.9809], ["Rb", "2e", 0.3859, 0.25, 0.3277], ["Rb", "2e", 0.4039, 0.25, 0.633], ["Rb", "2e", 0.7538, 0.25, 0.2201], ["Al", "2e", 0.8249, 0.25, 0.7206], ["As", "2e", 0.0702, 0.25, 0.7705], ["As", "2e", 0.6844, 0.25, 0.8745], ["As", "2e", 0.713, 0.25, 0.5171]], "relaxed_in": "r²SCAN+rVV10", "starting_structure": "a guess, made by putting other elements into another crystal's structure, and relaxing or resizing it with learned potentials"}, "ground_state": {"method": "r²SCAN+rVV10", "program": "dft", "energy_above_hull_meV_per_atom": 0, "band_gap_eV": 0.67, "magnetic_order": "none"}, "notes_on_the_results": {"notes": ["The gap with spin–orbit coupling is HSE06's, less the 0.01 eV that the coupling takes from the gap in r²SCAN on this structure."]}, "run_times": {"this_property": ["HSE06 single point with band energies (20 atoms, 18 k-points, bands at 6 k-points): 38 s on 32 vCPUs (Intel Xeon).", "r²SCAN single point (20 atoms, 18 k-points): 37 s on 4 vCPUs (Intel Xeon).", "r²SCAN single point (20 atoms, 72 k-points): 24 s on 16 vCPUs (Intel Xeon).", "r²SCAN single point with band energies, 3 runs (20 atoms, 36 k-points): from 14 s (bands at 19 k-points) to 20 s (bands at 9 k-points) on 16 vCPUs (Intel Xeon), summing to 54 s.", "r²SCAN+SOC single point with band energies (20 atoms, 24 k-points, with a search for the band edges over many further k-points): 30 s on 16 vCPUs (Intel Xeon).", "Together these used 52 vCPU-minutes.", "Of these, the runs added for a study of the band edges with spin–orbit coupling (methods run: r²SCAN, r²SCAN+SOC) used 31 vCPU-minutes.", "A calculation may also rest on runs that weren't added for it."]}}